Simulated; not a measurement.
{"series": "Adsorption of CH4 on H-ended Ge", "what_changes": "the face", "about": "These values are gathered from the members' own records, and the series may have further members that aren't given here. A pair of members is compared in the methods that have both. The methods disagree on it if two put it in opposite orders, each by more than any stated margin, and it's otherwise too close to tell if one is within that margin. Signs are counted likewise. A percentage is null where the mean size is within the margin. Agreement between methods doesn't show that they're right.", "quantities": [{"quantity": "adsorption energy, in eV", "methods_and_checks": ["Plane-wave PAW DFT, with one adsorbate in a periodic slab's cell. A learned potential proposed the poses, r²SCAN+rVV10 relaxed the best, and the other functionals took its lowest structure, which they relaxed again on metals and left as it was elsewhere, so another form may be lower in them. Each value is for the lowest structure found in which the adsorbate stays whole, counted from the clean slab and the free adsorbate, and is negative for binding. A member that reacted in every start, or in effect in its lowest structure, is missing. Reactions weren't searched for and no barrier was calculated, so a member with no remark on a lower product may be only metastable too. Members can also differ in their cell, as each one's coverage shows, and unlike surfaces in their slab's thickness and in how fully they're ended."], "members": [{"member": "Ge(100)-(2×1), with one H on each dimer atom", "note": "0.8 per nm²; no bond to the surface; its class is unchecked against measurements", "r²SCAN+rVV10": -0.13, "rev-vdW-DF2": -0.12, "RPBE-D3": -0.14, "HSE06-D3": -0.18, "ωB97M-V": -0.17}, {"member": "Ge(110), with one H on each top Ge atom", "note": "0.7 per nm²; no bond to the surface; its class is unchecked against measurements", "r²SCAN+rVV10": -0.1, "rev-vdW-DF2": -0.1, "RPBE-D3": -0.11, "HSE06-D3": -0.13, "ωB97M-V": -0.12}, {"member": "Ge(111), with one H on each top Ge atom", "note": "0.8 per nm²; no bond to the surface; its class is unchecked against measurements", "r²SCAN+rVV10": -0.09, "rev-vdW-DF2": -0.09, "RPBE-D3": -0.11, "HSE06-D3": -0.12, "ωB97M-V": -0.11}], "agreement": {"margin": 0.05, "all methods": {"on_each_member's_sign": {"agree": 3, "disagree": 0}, "on_each_pair's_order": {"agree": 0, "disagree": 0, "too_close_to_tell": 3}}, "rev-vdW-DF2 against r²SCAN+rVV10": {"on_each_member's_sign": {"agree": 3, "disagree": 0}, "on_each_pair's_order": {"agree": 0, "disagree": 0, "too_close_to_tell": 3}, "mean_difference": 0.00333, "mean_absolute_difference_as_percent_of_the_mean_size": 3.1, "mean_absolute_difference_in_changes_between_members_as_percent_of_their_mean_size": null}, "RPBE-D3 against r²SCAN+rVV10": {"on_each_member's_sign": {"agree": 3, "disagree": 0}, "on_each_pair's_order": {"agree": 0, "disagree": 0, "too_close_to_tell": 3}, "mean_difference": -0.0133, "mean_absolute_difference_as_percent_of_the_mean_size": 12.5, "mean_absolute_difference_in_changes_between_members_as_percent_of_their_mean_size": null}, "HSE06-D3 against r²SCAN+rVV10": {"on_each_member's_sign": {"agree": 3, "disagree": 0}, "on_each_pair's_order": {"agree": 0, "disagree": 0, "too_close_to_tell": 3}, "mean_difference": -0.0367, "mean_absolute_difference_as_percent_of_the_mean_size": 34.4, "mean_absolute_difference_in_changes_between_members_as_percent_of_their_mean_size": null}, "ωB97M-V against r²SCAN+rVV10": {"on_each_member's_sign": {"agree": 3, "disagree": 0}, "on_each_pair's_order": {"agree": 0, "disagree": 0, "too_close_to_tell": 3}, "mean_difference": -0.0267, "mean_absolute_difference_as_percent_of_the_mean_size": 25.0, "mean_absolute_difference_in_changes_between_members_as_percent_of_their_mean_size": null}}}]}